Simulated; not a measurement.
{"formula": "LaAgAl3", "space_group": "I4mm", "property": "Bader charges", "method": {"name": "r²SCAN, with Bader's analysis of the density", "program": "our DFT code", "known_error": "In our tests on over 100 crystals, our DFT code's and VASP's mean charges of an element differed by 0.01 e in the median, and by about 0.3 e at most, in perchlorates, where our DFT code's match a calculation with all the electrons."}, "notes": ["Sites are numbered by element in the order of the structure's list, and are given only where an element's atoms differ by 0.05 e or more.", "A Bader charge is not an oxidation state: in a salt it's usually smaller, and in an alloy it also counts how the atoms share the space.", "Our own script averages the atoms' charges, and gives any maximum of the density on a bond between two like atoms of a non-metal or metalloid to those atoms.", "Electrons between the atoms, as in an electride, count as an atom's unless the density has a maximum there."], "values": {"mean_charges_e": {"La": 1.41, "Ag": -2.23, "Al": 0.27}, "charges_of_unlike_sites_e": {"Al1": -0.21, "Al2": 0.51}, "mean_basin_volumes_Å3": {"La": 23.5, "Ag": 30.6, "Al": 17.1}}, "structure": {"cell": {"a": 4.362, "c": 11.077}, "sites": [["La", "2a", 0, 0, 0], ["Ag", "2a", 0, 0, 0.364], ["Al", "2a", 0, 0, 0.5938], ["Al", "4b", 0, 0.5, 0.238]], "relaxed_in": "r²SCAN", "starting_structure": "a guess, made by putting other elements into another crystal's structure, and relaxing or resizing it with learned potentials"}, "ground_state": {"method": "r²SCAN", "program": "our DFT code", "energy_above_hull_meV_per_atom": 0, "magnetic_order": "none"}, "run_times": {"this_property": ["Our DFT code, r²SCAN single point with Bader charges (5 atoms, 864 k-points): 13 s on 4 vCPUs (AMD EPYC)."]}}